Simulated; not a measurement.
{"formula": "MnRh3Al2", "space_group": "P-3m1", "property": "magnetocrystalline anisotropy and orbital moments", "method": {"name": "r²SCAN with spin–orbit coupling, in the projected form, by second variation, summed by tetrahedra", "program": "dft", "known_error": "On 20 ferromagnetic metals in our tests, given their measured structures and orders, it had the measured easy direction for 16 and the anisotropy constant within a factor of two for 10, but another order can reverse its sign. r²SCAN has no unique form for spins that can tilt. On 60 random magnets with small cells, in the DFT code but with smearing, older PAW data and coarser k-meshes, the spin–orbit part in its multicollinear form, which we trust less, differed from the projected form's by a median of 21%, and had the other sign for 6. In the projected form, second variation came within 10% of self-consistent runs for 56 of the 58 of those that had both."}, "notes": ["The anisotropy field is 2K/M, the magnetic hardness is √(K/μ₀M²), and the bound on the energy product is for a coercivity as large as that field.", "The anisotropy is for 0 K, and includes the dipolar energy. We haven't tested the orbital moments against measurements.", "An element's sites are numbered as they come in the structure.", "The remaining notes are on the crystal's structure and ground state.", "r²SCAN can give a metal moments that are too large, or that the real one lacks, and can choose the wrong order."], "structure": {"cell": {"a": 4.234, "c": 5.205}, "sites": [["Mn", "1a", 0, 0, 0], ["Rh", "1b", 0, 0, 0.5], ["Rh", "2d", "1/3", "2/3", 0.1744], ["Al", "2d", "1/3", "2/3", 0.6727]], "relaxed_in": "r²SCAN", "starting_structure": "a guess, made by putting other elements into another crystal's structure, and relaxing or resizing it with learned potentials"}, "values": {"anisotropy_constant_MJ_per_m3": 0.19, "anisotropy_energy_meV_per_magnetic_atom": 0.098, "easy_axis": "c", "direction_is_clear_of_the_k_point_error": true, "anisotropy_field_T": 0.73, "magnetic_hardness_parameter": 0.74, "bound_on_the_energy_product_kJ_per_m3": 88, "spin_magnetisation_T": 0.67, "orbital_moments_μB": {"spins along c": {"Mn": 0.017, "Rh1": 0.011, "Rh2": 0.002}, "spins along a": {"Mn": 0.018, "Rh1": 0.001, "Rh2": 0.007}}}, "ground_state": {"method": "r²SCAN", "program": "dft", "energy_above_hull_meV_per_atom": 0, "magnetic_order": "ferromagnetic"}, "notes_on_the_results": {"notes": ["Spin–orbit coupling is added to the collinear state by second variation. In r²SCAN the spin moments within atomic spheres are Mn 3.88, Rh1 0.25, Rh2 0.29, Al −0.03 μB.", "The easy axis is c. Spins at right angles to it, along a, cost 0.098 meV per magnetic atom more, so K = 0.194 MJ/m³, to within about 0.038 from the k-points and how they are summed.", "In meV per magnetic atom, the energy along a less that along c is made of +0.130 from spin–orbit coupling in second variation with smearing, −0.007 from removing the smearing and −0.025 from the dipolar fields between the atoms (without a sample's shape). Half the change in each element's spin–orbit energy is Mn −0.012, Rh +0.139, Al +0.000. That splits what two elements cause together equally between them, and would add up to the first part if second order were exact.", "Orbital moments are means over a site's atoms, projected on orthogonalised (Löwdin) atomic orbitals, in second variation, and positive where parallel to the atom's spin.", "The dipolar part is summed over the spin density of the run without spin–orbit coupling. It leaves out each atom's field on itself, taking an atom to be all the points that lie nearest to it.", "In its projected form, r²SCAN sees the spin density only along the direction that is being tested, so a tilt of the spins away from that direction has no exchange field.", "The finest k-mesh has 4,200 points. The directions' energies are summed on it by tetrahedra, which have no smearing but converge more slowly with the k-mesh. The density, the spin and orbital moments and the elements' shares have a Gaussian smearing of 0.1 eV. The PAW data and the cutoff, of 528 eV, are the defaults of the DFT code."]}, "run_times": {"this_property": ["r²SCAN single point (6 atoms, 525 k-points, spin-polarised): 14 s on 4 vCPUs (Intel Xeon).", "NumPy and SciPy, dipolar sum over the spin density: 4 s on 4 vCPUs (Intel Xeon).", "r²SCAN single point with force-theorem magnetic anisotropy, continued from the converged state (6 atoms, 525 k-points, 4,200-point k-mesh for the non-self-consistent bands, spin-polarised): 1.7 min on 4 vCPUs (Intel Xeon).", "Together these used 8.1 vCPU-minutes."]}}